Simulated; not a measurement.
{"formula": "Sc4BBr6", "space_group": "Pbam", "property": "Bader charges", "method": {"name": "r²SCAN+rVV10, with Bader's analysis of the density", "program": "our DFT code", "known_error": "In our tests on over 100 crystals, our DFT code's and VASP's mean charges of an element differed by 0.01 e in the median, and by about 0.3 e at most, in perchlorates, where our DFT code's match a calculation with all the electrons."}, "notes": ["A Bader charge is not an oxidation state: in a salt it's usually smaller, and in an alloy it also counts how the atoms share the space.", "Our own script averages the atoms' charges, and gives any maximum of the density on a bond between two like atoms of a non-metal or metalloid to those atoms.", "Electrons between the atoms, as in an electride, count as an atom's unless the density has a maximum there."], "structure": {"cell": {"a": 12.322, "b": 12.694, "c": 3.703}, "sites": [["Sc", "4g", 0.1245, 0.1401, 0], ["Sc", "4h", 0.0984, 0.9176, 0.5], ["B", "2a", 0, 0, 0], ["Br", "4g", 0.2263, 0.8132, 0], ["Br", "4h", 0.0243, 0.2623, 0.5], ["Br", "4h", 0.2363, 0.5624, 0.5]], "relaxed_in": "r²SCAN+rVV10", "starting_structure": "a guess, made by putting other elements into another crystal's structure, and relaxing or resizing it with learned potentials"}, "values": {"mean_charges_e": {"Sc": 1.68, "B": -2.39, "Br": -0.72}, "mean_basin_volumes_Å3": {"Sc": 11.0, "B": 22.7, "Br": 33.6}}, "ground_state": {"method": "r²SCAN+rVV10", "program": "our DFT code", "energy_above_hull_meV_per_atom": 5, "magnetic_order": "none"}, "notes_on_the_results": {"notes": ["The basins leave out 7% of the cell, where the density is under 0.001 electrons per bohr³.", "The remaining notes are on the crystal's structure and ground state.", "The ground state's Fermi level lies about 0.3 eV above a gap of about 0.4 eV, with 2 electrons between them for every 22 atoms."]}, "run_times": {"this_property": ["Our DFT code, r²SCAN+rVV10 single point with Bader charges (22 atoms, 162 k-points): 31 s on 16 vCPUs (Intel Xeon)."]}}